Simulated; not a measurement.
{"title": "Diffusion of P through NbSi₂, as an interstitial", "series": ["Light impurities in NbSi₂, between the sites", "P in silicides, between the sites"], "method": "Plane-wave PAW DFT in VASP 6.6.1, in a neutral periodic cell of the ideal crystal, of fixed size, with no spin–orbit coupling. The supercells have no spin, though PBEsol tested the guest's main structures for a moment. The learned potentials PET-OMat-S 1.0 and PET-MAD-S 1.6 proposed structures and shaped the optimiser's steps, and give none of the values. r²SCAN relaxed them with quicker settings: a coarse 2×2×2 k-mesh, a smearing of 0.2 eV, a cutoff of 400 eV, and softer PAW datasets, some with fewer semicore shells. Those also gave the guest's force constants, by central differences with the host held still. Its final energies are single points at 500 eV, with the recommended or harder datasets, on a 5×4×4 mesh in the coarse mesh's density (Harris's energy), extrapolated from a smearing of 0.1 eV to none. For those each structure was given any symmetry that it had within 0.1 Å, and stretched to those datasets' lattice, which was relaxed at 800 eV. r²SCAN+rVV10, PBEsol and RPBE gave single points at those structures on the coarse mesh, stretched to each one's own lattice (for r²SCAN+rVV10 only to first order, by the pressure), and take r²SCAN's correction for the mesh and its force constants. Each relaxed its own gases and elements.", "search": "Between them the potentials found 28 forms and tried 147 paths. r²SCAN's runs on those that could matter numbered 45 for single points, 2 for relaxations and 12 for searches for saddles. Each new saddle that converged was followed down to its ends. Twenty random cases were searched again, harder and from another seed but with the same potentials. They gave no path that was over 0.02 eV (1%) lower. The guest may push out a host atom that stays near, but the crystal has no other defect. In a real film, grain boundaries are often much faster than the lattice.", "definitions": "A migration barrier is the highest saddle of the lowest path found on which the guest can travel without end in those directions, over its lowest form. Directions are on the conventional cell's three axes. The diffusivity is a lone interstitial's, from harmonic transition-state theory for each hop found, summed over the crystal's network of them. It counts only the guest's own vibrations, and leaves out the host's, tunnelling, recrossing, expansion, melting and changes of phase. The theory fails where a barrier is under a few kT, and an error of 0.1 eV is 0.75 decades at 400 °C. The activation energy and D₀ are those of the tangent to ln D against 1/kT. The permeability is the interstitials' steady flux times a film's thickness, with 1 bar of each named gas on one side and no guest on the other. It assumes a dilute solution, surfaces in equilibrium with the gases, and that no compound of the guest forms, so under a reactive gas it's only a coefficient, to be scaled down to the guest's real activity. A relaxation volume is the defect's swelling of the crystal at a fixed shape: the rise in the cell's pressure times its volume, over the bulk modulus for an even scaling of the perfect crystal. A free crystal's can differ much where the crystal is anisotropic or its atoms shift under pressure, and a small one even in sign. The strain energy is roughly what the even swelling would release, and hasn't been taken off.", "known_errors": "We found no sound measurement for this sort of guest and host, so these values are unchecked. In tests, a still finer mesh moved barriers by up to 0.04 eV (3%) in eight cases, harder datasets at 600 eV by up to 0.01 eV (1%) in six, and a self-consistent density by as much in five. The fine mesh's own correction can be 0.2 eV (about 10%), so the path that the coarse one chose may not be quite the lowest. The cell's size wasn't tested. Relaxation volumes come from the coarse mesh, and were up to 12% off for five interstitials, and probably about 20% for copper's vacancy, though one doubtful test gave 50%. A hop that seemed to lie well under the highest had only one single point, which can miss its top.", "host": {"name": "NbSi₂", "structure": "CrSi₂ type", "space_group": "P6_222 (180)", "r²SCAN lattice constants, Å": [4.794, 4.794, 6.579], "r²SCAN bulk modulus, under a uniform stretch with no relaxation, GPa": 185, "supercell": "162 sites, about 13 Å or more from their images", "formation energy, eV per atom": {"r²SCAN": -0.53, "r²SCAN+rVV10": -0.56, "PBEsol": -0.66, "RPBE": -0.53}, "r²SCAN mean Bader charges, e": {"Nb": 0.88, "Si": -0.44}}, "traps": "In r²SCAN, the Nb vacancy binds this guest by 2.30 eV. That vacancy isn't a plain one: with the guest a host atom leaves its site. In r²SCAN, the Si vacancy binds this guest by 5.55 eV. With vacancies in equilibrium, r²SCAN has at most about 10^-24 of the guests as interstitials at 400 °C. So a measured diffusivity would be that much lower, unless the guest moves faster with vacancies, which wasn't calculated. Such traps lower the effective diffusivity, but not the steady permeation by interstitials.", "values": {"migration barrier along [0 0 1], eV": {"static": {"r²SCAN": 0.81, "r²SCAN+rVV10": 0.79, "PBEsol": 0.66, "RPBE": 0.65}, "with zero-point energies": {"r²SCAN": 0.78, "r²SCAN+rVV10": 0.77, "PBEsol": 0.64, "RPBE": 0.63}}, "migration barrier in all three dimensions, eV": {"static": {"r²SCAN": 0.98, "r²SCAN+rVV10": 0.97, "PBEsol": 0.74, "RPBE": 0.77}, "with zero-point energies": {"r²SCAN": 0.96, "r²SCAN+rVV10": 0.95, "PBEsol": 0.72, "RPBE": 0.75}}, "agreement": "r²SCAN, r²SCAN+rVV10, PBEsol and RPBE put the lowest static barrier from 0.65 to 0.81 eV, a spread of 20% of r²SCAN's value.", "diffusivity in the fastest direction": {"direction, in r²SCAN at 400 °C": "along [0 0 1]", "log₁₀ D, with D in m²/s": {"100 °C": {"r²SCAN": -17.3, "r²SCAN+rVV10": -17.1, "PBEsol": -15.3, "RPBE": -15.2}, "400 °C": {"r²SCAN": -12.6, "r²SCAN+rVV10": -12.5, "PBEsol": -11.3, "RPBE": -11.3}, "800 °C": {"r²SCAN": -10.3, "r²SCAN+rVV10": -10.3, "PBEsol": -9.5, "RPBE": -9.5}}, "activation energy at 400 °C, eV": {"r²SCAN": 0.79, "r²SCAN+rVV10": 0.78, "PBEsol": 0.65, "RPBE": 0.64}, "log₁₀ D₀ at 400 °C, with D₀ in m²/s": {"r²SCAN": -6.6, "r²SCAN+rVV10": -6.6, "PBEsol": -6.4, "RPBE": -6.5}}, "diffusivity in the slowest direction": {"direction, in r²SCAN at 400 °C": "within the (0 0 1) plane", "log₁₀ D, with D in m²/s": {"100 °C": {"r²SCAN": -19.2, "r²SCAN+rVV10": -19.0, "PBEsol": -16.0, "RPBE": -16.3}, "400 °C": {"r²SCAN": -13.3, "r²SCAN+rVV10": -13.2, "PBEsol": -11.7, "RPBE": -11.8}, "800 °C": {"r²SCAN": -10.7, "r²SCAN+rVV10": -10.6, "PBEsol": -9.7, "RPBE": -9.8}}, "activation energy at 400 °C, eV": {"r²SCAN": 0.96, "r²SCAN+rVV10": 0.94, "PBEsol": 0.71, "RPBE": 0.74}, "log₁₀ D₀ at 400 °C, with D₀ in m²/s": {"r²SCAN": -6.2, "r²SCAN+rVV10": -6.2, "PBEsol": -6.4, "RPBE": -6.3}}, "log₁₀ of the permeability in the fastest direction, in atoms m⁻¹ s⁻¹": {"under P₂": {"100 °C": {"r²SCAN": -21.7, "r²SCAN+rVV10": -19.4, "PBEsol": -16.7, "RPBE": -24.2}, "400 °C": {"r²SCAN": -4.5, "r²SCAN+rVV10": -3.2, "PBEsol": -1.7, "RPBE": -5.9}, "800 °C": {"r²SCAN": 3.5, "r²SCAN+rVV10": 4.4, "PBEsol": 5.4, "RPBE": 2.7}}, "under PH₃ and H₂": {"100 °C": {"r²SCAN": -28.0, "r²SCAN+rVV10": -25.8, "PBEsol": -24.4, "RPBE": -28.4}, "400 °C": {"r²SCAN": -5.6, "r²SCAN+rVV10": -4.3, "PBEsol": -3.5, "RPBE": -5.8}, "800 °C": {"r²SCAN": 5.0, "r²SCAN+rVV10": 5.8, "PBEsol": 6.3, "RPBE": 4.9}}}}, "the lowest form, in r²SCAN": {"form": "The guest lies 1.71 Å from the nearest site, which is one of Si.", "guest's nearest atoms' distances, Å": {"Si": [2.24, 2.24, 2.24, 2.24], "Nb": [2.66, 2.66, 2.66, 2.66]}, "guest's Bader charge, e": -2.02, "guest's Bader volume, Å³": 18.1, "quanta of the guest's vibrations, meV": [41, 46, 48], "relaxation volume, Å³": 15.5, "strain energy of the fixed cell, eV": 0.06, "atoms around the guest (x y z from it, Å)": "Si 1.65 0.57 -1.40; Si -0.33 1.72 1.40; Si 0.33 -1.72 1.40; Si -1.65 -0.57 -1.40; Nb 2.41 -0.03 1.12; Nb -2.41 0.03 1.12; Nb -1.23 2.07 -1.12; Nb 1.23 -2.07 -1.12"}, "the highest saddle for travel along [0 0 1], in r²SCAN": {"on a hop in which": "an atom of Si moves 1.43 Å and an atom of Si moves 1.32 Å", "form": "The guest is on a site of Si, 0.3 Å from its centre. Site with no atom of its own within 0.7 Å: Si (2.8 Å from the guest). An atom of Si (2.3 Å from the guest) lies off the sites, or shares one. An atom of Si (3.2 Å from the guest) lies off the sites, or shares one.", "guest's nearest atoms' distances, Å": {"Si": [2.26, 2.43, 2.61, 2.85], "Nb": [2.54, 2.55, 2.73, 2.78, 2.91]}, "guest's Bader charge, e": -1.2, "guest's Bader volume, Å³": 16.3, "quanta of the guest's vibrations, meV": [25, 39, 46], "relaxation volume, Å³": 15.1, "strain energy of the fixed cell, eV": 0.06, "atoms around the guest (x y z from it, Å)": "Si -1.32 0.86 -1.62; Si 1.05 -0.63 2.09; Nb -1.42 0.73 1.97; Nb 2.16 -1.35 -0.20; Si 2.17 1.44 -0.22; Nb -0.19 -1.34 -2.37; Nb -0.24 2.76 -0.23; Si -0.31 -2.82 -0.22; Nb -2.60 -1.27 -0.26; Si 0.98 2.08 1.99; Si 0.43 1.21 -2.97; Si -1.45 -2.12 1.98; Si -2.90 1.49 -0.02; Si 2.35 0.01 -2.36"}, "the highest saddle for travel in all three dimensions, in r²SCAN": {"on a hop in which": "an atom of Si moves 1.29 Å and the guest moves 1.19 Å", "form": "The guest lies 1.48 Å from the nearest site, which is one of Si. Site with no atom of its own within 0.7 Å: Si (1.5 Å from the guest). An atom of Si (2.2 Å from the guest) lies off the sites, or shares one.", "guest's nearest atoms' distances, Å": {"Si": [2.21, 2.23, 2.28, 2.36], "Nb": [2.51, 2.55, 2.55, 2.83]}, "guest's Bader charge, e": -1.9, "guest's Bader volume, Å³": 16.8, "quanta of the guest's vibrations across the path, meV": [42, 48], "relaxation volume, Å³": 14.8, "strain energy of the fixed cell, eV": 0.05, "atoms around the guest (x y z from it, Å)": "Si -0.16 1.93 1.07; Si 0.57 -1.67 1.36; Si 1.41 -0.66 -1.67; Si -1.32 1.06 -1.64; Nb -2.37 0.22 0.78; Nb -1.12 -1.84 -1.36; Nb 2.42 0.17 0.78; Nb 1.19 2.19 -1.35; Nb 0.03 0.21 3.02"}, "path": {"about": "These hops can be repeated without end, with any steps between forms that differ by under 0.35 Å, which are taken to have no barrier and aren't listed. Energies here are r²SCAN's with the quicker settings, which can be 0.1 eV or more off, over form A, which is the lowest. A form with no energy wasn't fully relaxed in DFT, and its shape may be a learned potential's.", "forms": {"A": {"energy, eV": 0.0, "form": "The guest lies 1.71 Å from the nearest site, which is one of Si.", "guest's nearest atoms' distances, Å": {"Si": [2.24, 2.24, 2.24, 2.24], "Nb": [2.66, 2.66, 2.66, 2.66]}}, "B": {"energy, eV": null, "form": "The guest is on a site of Si, 0.49 Å from its centre. An atom of Si (2.2 Å from the guest) lies off the sites, or shares one.", "guest's nearest atoms' distances, Å": {"Si": [2.21, 2.35, 2.46], "Nb": [2.46, 2.54, 2.73, 2.86]}}, "C": {"energy, eV": null, "form": "The guest is on a site of Si, 0.08 Å from its centre. An atom of Si (3.6 Å from the guest) lies off the sites, or shares one.", "guest's nearest atoms' distances, Å": {"Si": [2.43, 2.55, 2.68, 2.86, 2.97], "Nb": [2.55, 2.59, 2.67, 2.79, 2.82]}}, "D": {"energy, eV": null, "form": "The guest is on a site of Si, 0.03 Å from its centre. An atom of Si (3.8 Å from the guest) lies off the sites, or shares one.", "guest's nearest atoms' distances, Å": {"Nb": [2.57, 2.59, 2.7, 2.73, 2.79], "Si": [2.58, 2.61, 2.61, 2.87, 2.89, 3.23, 3.3]}}, "E": {"energy, eV": null, "form": "The guest is on a site of Si, 0.02 Å from its centre. Site with no atom of its own within 0.7 Å: Si (2.6 Å from the guest). An atom of Si (3.3 Å from the guest) lies off the sites, or shares one. An atom of Si (3.4 Å from the guest) lies off the sites, or shares one.", "guest's nearest atoms' distances, Å": {"Si": [2.59, 2.59, 2.91, 2.91, 3.23, 3.24, 3.3], "Nb": [2.6, 2.61, 2.71, 2.71, 2.83]}}}, "hops": [{"from": "A", "to": "B", "in which": "the guest moves 1.27 Å and an atom of Si moves 1.17 Å", "top, eV": 0.76}, {"from": "B", "to": "C", "in which": "an atom of Si moves 1.43 Å and an atom of Si moves 1.32 Å", "top, eV": 0.81}, {"from": "C", "to": "D", "in which": "an atom of Si moves 1.36 Å and an atom of Si moves 1.24 Å", "top, eV": 0.74}, {"from": "D", "to": "E", "in which": "an atom of Si moves 0.92 Å", "top, eV": 0.64}, {"from": "E", "to": "D", "in which": "an atom of Si moves 0.92 Å", "top, eV": 0.64}, {"from": "D", "to": "C", "in which": "an atom of Si moves 1.36 Å and an atom of Si moves 1.24 Å", "top, eV": 0.74}, {"from": "C", "to": "B", "in which": "an atom of Si moves 1.43 Å and an atom of Si moves 1.32 Å", "top, eV": 0.81}, {"from": "B", "to": "A", "in which": "the guest moves 1.27 Å and an atom of Si moves 1.17 Å", "top, eV": 0.76}]}, "notes_on_the_results": {"doubts": ["At a limiting saddle it's mostly the host's atoms that move, so its prefactor assumes a quantum of 20 meV for them."]}, "run_times": ["a perfect crystal, relaxed in r²SCAN in VASP, 4 runs (1 to 9 atoms): 56 to 686 s each on 32 vCPUs (AMD EPYC, Intel Xeon).", "a perfect crystal, relaxed in PBEsol in VASP, 3 runs (1 to 9 atoms): 35 to 513 s each on 32 vCPUs (AMD EPYC).", "a perfect crystal, relaxed in RPBE in VASP, 3 runs (1 to 9 atoms): 33 to 371 s each on 32 vCPUs (AMD EPYC, Intel Xeon).", "a perfect crystal, relaxed in r²SCAN+rVV10 in VASP, 3 runs (1 to 9 atoms): 77 to 641 s each on 32 vCPUs (AMD EPYC).", "a reference gas, relaxed in r²SCAN in VASP, with its vibrations, 3 runs (2 to 4 atoms): 186 to 377 s each on 16 vCPUs (AMD EPYC).", "a reference gas, relaxed in PBEsol in VASP, with its vibrations, 3 runs (2 to 4 atoms): 65 to 195 s each on 16 vCPUs (AMD EPYC, Intel Xeon).", "a reference gas, relaxed in RPBE in VASP, with its vibrations, 3 runs (2 to 4 atoms): 90 to 153 s each on 16 vCPUs (AMD EPYC).", "a reference gas, relaxed in r²SCAN+rVV10 in VASP, with its vibrations, 3 runs (2 to 4 atoms): 446 to 859 s each on 16 vCPUs (AMD EPYC).", "single points in r²SCAN and r²SCAN+rVV10 in VASP, with Bader charges by critic2, and r²SCAN's levels on the fine mesh, 8 runs (162 to 163 atoms): 4,396 to 19,456 s each on 32 vCPUs (AMD EPYC, Intel Xeon).", "a PBEsol single point in VASP, on the coarse mesh, 8 runs (162 to 163 atoms): 934 to 1,484 s each on 16 vCPUs (AMD EPYC, Intel Xeon).", "a RPBE single point in VASP, on the coarse mesh, 8 runs (162 to 163 atoms): 1,098 to 1,949 s each on 16 vCPUs (AMD EPYC, Intel Xeon).", "a search for forms and paths with the learned potential PET-OMat-S 1.0, which only proposes structures (163 atoms): 1,026 s on 8 vCPUs (AMD EPYC).", "a search for forms and paths with the learned potential PET-MAD-S 1.6, which only proposes structures (163 atoms): 2,235 s on 8 vCPUs (AMD EPYC).", "the choice of the next runs, with any further paths from the learned potential PET-OMat-S 1.0, 7 runs: 2 to 533 s each on 4 vCPUs (AMD EPYC, Intel Xeon).", "a r²SCAN single point in VASP, to screen a proposed structure, 45 runs (163 atoms): 880 to 6,567 s each on 16 vCPUs (AMD EPYC, Intel Xeon).", "a r²SCAN relaxation in VASP, with the guest's force constants, 2 runs (163 atoms): 3,188 to 4,528 s each on 32 vCPUs (AMD EPYC).", "a r²SCAN search for a saddle in VASP, with the guest's force constants and a descent to its ends, 12 runs (163 atoms): 5,868 to 12,423 s each on 32 vCPUs (AMD EPYC, Intel Xeon).", "PBEsol single points in VASP, with and without spin, 2 runs (163 atoms): 3,081 to 3,404 s each on 16 vCPUs (AMD EPYC, Intel Xeon)."]}